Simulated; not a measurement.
{"material": "F-43m YNiBi(110) on I-42d AgGaTe₂(101)", "family": "junctions of semiconductors and insulators", "design": {"substrate": "AgGaTe2", "film": "YNiBi", "fit": 1}, "method": "One abrupt interface between two stoichiometric slabs in vacuum, at 0 K, with the film strained to the substrate. Indices are on the axes of each space group's standard setting. Each crystal was relaxed beforehand in r²SCAN+rVV10 in VASP. The learned potential PET-MAD ranked its faces and endings, and with D3 chose the arrangement, and but for magnetic metals and some other magnets set the film's thinning and inner displacements and each slab's far face, which DFT holds as they are. r²SCAN+rVV10 in our DFT code (PAW, 480 eV, dipole correction) relaxed up to 6 Å on each side of the interface, and the same atoms of each slab alone, for up to three pairs of endings. The values are those of the pair with the highest work of separation less the cost of its two cuts, which is the potential's less what the bare slabs gain in DFT. Band edges are those of the unstrained bulk crystals in HSE06, plus any spin–orbit shift from r²SCAN in VASP, lined up by the atoms' potentials in each slab's middle, and followed to the interface along any field there.", "check_against_measurements": {"summary": "The valence offsets were compared with published measurements on 103 pairs, whatever face was measured, and the conduction offsets on 40, many of them derived from measured gaps. They were 0.91 and 0.93 eV off (root mean square). Half of the valence offsets were within 0.38 eV, but 19 missed by over 1 eV, and the worst by 3.9 eV. Sorted afterwards, those with a face that is said to be made neutral by a partly filled plane, or with a warning of a field, did no better than predicting no change, and those with a gap of over 6 eV were about 1.2 eV off. The work and the dipole are unchecked. About a fifth of the library was added after this comparison: most of its magnets, ordered alloys and semimetals, every crystal of over 24 atoms, and those with Pr, Nd or a noble gas.", "properties": {"valence offset": {"bar": "missed, with a mean error in a change of 0.92 eV, against a bar of 0.35 and 1.76 for predicting no change", "least_change_taken_as_resolved": "0.95 eV"}, "conduction offset": {"bar": "missed, with a mean error in a change of 0.70 eV, against a bar of 0.35 and 1.42 for predicting no change", "least_change_taken_as_resolved": "0.95 eV"}}}, "known_limit": "Our DFT code often warns that a k-mesh, which is shifted off Γ, lacks the crystal's symmetry. For 107 bulk crystals with that warning, the HSE06 gaps were within 0.1 eV of VASP's. Its effect on the slabs is untested.", "warnings": ["Spin–orbit coupling may close or invert YNiBi's gap, which these edges don't allow for, so they may be out by a few tenths of an eV.", "Nothing tests how far the two crystals would react in time, or whether this interface could be grown. Other faces, endings or oxygen contents can give very different values."], "caution": "Some of these results are doubtful; see the notes after them.", "substrate": {"formula": "AgGaTe2", "space_group": "I-42d", "lattice_lengths_A": [6.32, 6.32, 12.068], "face": "(101)", "cells_in_the_ending": 1, "outer_planes_before_relaxing": "Ag, Te at 0.7 Å, Ag at 1.4 Å, Te at 2.2 Å", "on_the_relaxed_bare_face": "each element's outermost atom lies at a depth of 0.0 Å for Te, 0.7 Å for Ag and 2.4 Å for Ga", "hse06_gap_eV": 1.06, "r2scan_rvv10_gap_without_spin_orbit_coupling_eV": 0.77, "spin_orbit_coupling_included": true, "bare_ionisation_energy_eV": 5.11, "bare_electron_affinity_eV": 4.05}, "film": {"formula": "YNiBi", "space_group": "F-43m", "lattice_lengths_A": [6.427, 6.427, 6.427], "face": "(110)", "cells_in_the_ending": 1, "outer_planes_before_relaxing": "YNiBi, YNiBi at 2.3 Å", "on_the_relaxed_bare_face": "each element's outermost atom lies at a depth of 0.0 Å for Bi, 0.2 Å for Y and 0.4 Å for Ni", "note": "The lattice lengths are the unstrained crystal's, and the bare levels the strained film's.", "hse06_gap_eV": 0.22, "r2scan_rvv10_gap_without_spin_orbit_coupling_eV": 0.3, "spin_orbit_coupling_included": true, "bare_ionisation_energy_eV": 3.69, "bare_electron_affinity_eV": 3.47}, "fit": "3 cells of YNiBi(110) on 2 of AgGaTe₂(101), with [001] along [010], in 86.1 Å² and 154 atoms; the film is strained by −0.1% and −1.7% in the plane and +0.6% along its normal", "values": {"valence_offset_eV": 0.7, "conduction_offset_eV": -0.14, "work_of_separation_J_per_m2": 1.28, "shortest_distance_across_A": 2.57, "interface_dipole_eV": -0.73, "alignment": "between types I and II, as the two conduction edges are nearly level"}, "standard_errors": {}, "definitions": {"valence_offset_eV": "The film's valence edge less the substrate's.", "conduction_offset_eV": "The film's conduction edge less the substrate's.", "work_of_separation_J_per_m2": "The energy to part the interface into two relaxed slabs, with the film still strained.", "shortest_distance_across_A": "The shortest distance between an atom of the substrate and one of the film.", "interface_dipole_eV": "How far joining raises the film's levels against the substrate's, from where a common vacuum level puts them."}, "search": ["the learned potential PET-MAD, with D3's dispersion, relaxed 32 placings of 2 pairs of endings, and has a work of separation of 1.23 J/m² for this one", "AgGaTe₂ ends, before relaxing and in one cell of its face, in Ag, Te at 0.7 Å, Ag at 1.4 Å, Te at 2.2 Å", "YNiBi ends, before relaxing and in one cell of its face, in YNiBi, YNiBi at 2.3 Å"], "other_endings": ["in the same DFT with AgGaTe₂ ending in Te, Ga at 0.6 Å, Te at 1.3 Å, Ga at 2.0 Å, which ranks 0.11 J/m² behind: valence offset +0.69 eV, conduction offset −0.15 eV, dipole −0.85 eV and work of separation 1.17 J/m², with a bare ionisation energy of 5.22 eV for AgGaTe₂ and Ni–Ga nearest across (its joined cell's furthest atom, of Te, moved 1.00 Å)"], "bonding": "shortest distance across 2.57 Å (Ni–Te, the film's atom first); contacts within 1.17 times their covalent radii and 0.7 Å of both atoms' shortest: Ni–Te 3.5 per nm² at 2.57–2.66 Å, Ni–Ag 2.3 per nm² at 2.69–2.79 Å, Bi–Ag 5.8 per nm² at 2.82–3.24 Å, Y–Te 7.0 per nm² at 2.94–3.16 Å, Y–Ag 2.3 per nm² at 3.08–3.34 Å", "structure": {"cell_A": [[6.32, 0.0, 0.0], [0.0, 13.622, 0.0], [0.0, 0.0, 57.6]], "symbols": "Te Ga Te Ga Te Ag Te Ag Te Ga Te Ga Te Ag Te Ag Te Ga Te Ga Te Ag Te Ag Te Ga Te Ga Te Ag Te Ag Te Ga Te Ga Te Ag Te Ag Te Ga Te Ga Te Ag Te Ag Te Ga Te Ga Te Ag Te Ag Te Ga Te Ga Te Ag Te Ag Y Ni Bi Y Ni Bi Y Ni Bi Y Ni Bi Y Ni Bi Y Ni Bi Y Ni Bi Y Ni Bi Y Ni Bi Y Ni Bi Y Ni Bi Y Ni Bi Y Ni Bi Y Ni Bi Y Ni Bi Y Ni Bi Y Ni Bi Y Ni Bi Y Ni Bi Y Ni Bi Y Ni Bi Y Ni Bi Y Ni Bi Y Ni Bi Y Ni Bi Y Ni Bi Y Ni Bi Y Ni Bi Y Ni Bi Y Ni Bi", "substrate_atoms": 64, "positions_from_the_learned_potential_A": [[1.66, 1.26, 6.97], [2.77, 3.21, 8.18], [1.59, 5.49, 7.91], [6.29, 0.6, 8.84], [4.86, 2.74, 9.6], [0.14, 4.96, 10.22], [1.43, 0.06, 10.98], [3.13, 2.13, 11.68], [1.58, 4.28, 12.49], [3.16, 6.29, 13.09], [4.85, 1.55, 13.79], [6.32, 3.62, 14.49], [4.74, 5.64, 15.1], [3.16, 0.95, 15.89], [1.47, 3.02, 16.59], [3.16, 5.09, 17.29], [4.74, 0.4, 18.09], [6.32, 2.41, 18.69], [4.85, 4.48, 19.39], [6.32, 6.55, 20.09], [1.58, 1.76, 20.69], [3.16, 3.88, 21.49], [1.47, 5.95, 22.19], [6.32, 1.21, 22.89], [4.73, 3.32, 23.64], [6.21, 5.39, 24.21], [1.66, 0.61, 25.07], [3.05, 2.83, 25.55], [1.43, 4.78, 26.23], [0.17, 13.61, 27.3], [4.46, 2.39, 27.79], [0.89, 2.62, 28.35], [4.82, 8.07, 6.97], [5.93, 10.02, 8.18], [4.75, 12.3, 7.91], [3.13, 7.41, 8.84], [1.7, 9.55, 9.6], [3.3, 11.77, 10.22], [4.59, 6.87, 10.98], [6.29, 8.94, 11.68], [4.74, 11.09, 12.49], [6.32, 13.1, 13.09], [1.69, 8.36, 13.79], [3.16, 10.43, 14.49], [1.58, 12.45, 15.1], [6.32, 7.76, 15.89], [4.63, 9.83, 16.59], [0.0, 11.9, 17.29], [1.58, 7.21, 18.09], [3.16, 9.22, 18.69], [1.69, 11.29, 19.39], [3.16, 13.36, 20.09], [4.74, 8.57, 20.69], [6.32, 10.69, 21.49], [4.63, 12.76, 22.19], [3.16, 8.02, 22.89], [1.55, 10.2, 23.84], [3.13, 12.17, 24.31], [5.33, 7.8, 24.56], [1.08, 8.78, 26.29], [4.39, 11.55, 27.5], [3.0, 7.03, 25.82], [4.7, 6.91, 28.04], [0.85, 10.89, 27.94], [1.47, 11.48, 50.46], [6.14, 9.21, 50.31], [4.66, 11.48, 50.63], [4.64, 9.21, 48.24], [3.06, 11.48, 48.24], [1.49, 9.21, 48.21], [1.48, 11.48, 45.93], [6.22, 9.21, 45.93], [4.64, 11.48, 45.93], [4.64, 9.21, 43.64], [3.06, 11.48, 43.64], [1.48, 9.21, 43.64], [1.48, 11.48, 41.36], [6.22, 9.21, 41.36], [4.64, 11.48, 41.36], [4.64, 9.21, 39.07], [3.06, 11.48, 39.07], [1.48, 9.21, 39.07], [1.48, 11.48, 36.79], [6.22, 9.21, 36.79], [4.64, 11.48, 36.79], [4.64, 9.22, 34.5], [3.06, 11.48, 34.49], [1.47, 9.23, 34.51], [1.51, 11.48, 32.17], [6.22, 9.23, 32.21], [4.65, 11.48, 32.17], [4.79, 9.28, 29.75], [3.02, 11.46, 29.77], [1.63, 9.12, 30.03], [1.47, 2.4, 50.46], [6.14, 0.13, 50.31], [4.66, 2.4, 50.63], [4.64, 0.13, 48.24], [3.06, 2.4, 48.24], [1.49, 0.13, 48.21], [1.48, 2.4, 45.93], [6.22, 0.13, 45.93], [4.64, 2.4, 45.93], [4.64, 0.13, 43.64], [3.06, 2.4, 43.64], [1.48, 0.13, 43.64], [1.48, 2.4, 41.36], [6.22, 0.13, 41.36], [4.64, 2.4, 41.36], [4.64, 0.13, 39.07], [3.06, 2.4, 39.07], [1.48, 0.13, 39.07], [1.48, 2.4, 36.79], [6.22, 0.13, 36.79], [4.64, 2.4, 36.79], [4.64, 0.12, 34.48], [3.06, 2.38, 34.5], [1.47, 0.12, 34.49], [1.48, 2.39, 32.21], [6.21, 0.11, 32.17], [4.64, 2.38, 32.2], [4.66, 0.08, 29.82], [3.05, 2.39, 29.96], [1.52, 0.11, 29.92], [1.47, 6.94, 50.46], [6.14, 4.67, 50.31], [4.66, 6.94, 50.63], [4.64, 4.67, 48.24], [3.06, 6.94, 48.24], [1.49, 4.67, 48.21], [1.48, 6.94, 45.93], [6.22, 4.67, 45.93], [4.64, 6.94, 45.93], [4.64, 4.67, 43.64], [3.06, 6.94, 43.64], [1.48, 4.67, 43.64], [1.48, 6.94, 41.36], [6.22, 4.67, 41.36], [4.64, 6.94, 41.36], [4.64, 4.67, 39.07], [3.06, 6.94, 39.07], [1.48, 4.67, 39.07], [1.48, 6.94, 36.79], [6.22, 4.67, 36.79], [4.64, 6.94, 36.79], [4.63, 4.66, 34.51], [3.08, 6.95, 34.53], [1.48, 4.66, 34.53], [1.49, 6.95, 32.29], [6.24, 4.67, 32.27], [4.67, 6.96, 32.25], [4.78, 4.64, 29.9], [3.18, 6.95, 30.08], [1.62, 4.76, 30.09]], "relaxed_positions_A": [[1.66, 1.26, 6.97], [2.77, 3.21, 8.18], [1.59, 5.49, 7.91], [6.29, 0.6, 8.84], [4.86, 2.74, 9.6], [0.14, 4.96, 10.22], [1.43, 0.06, 10.98], [3.13, 2.13, 11.68], [1.58, 4.28, 12.49], [3.16, 6.29, 13.09], [4.85, 1.55, 13.79], [6.32, 3.62, 14.49], [4.74, 5.64, 15.1], [3.16, 0.95, 15.89], [1.47, 3.02, 16.59], [3.16, 5.09, 17.29], [4.74, 0.4, 18.09], [6.32, 2.41, 18.69], [4.85, 4.48, 19.39], [6.32, 6.55, 20.09], [1.58, 1.76, 20.69], [3.16, 3.88, 21.49], [1.47, 5.95, 22.19], [6.32, 1.21, 22.89], [4.75, 3.34, 23.61], [6.2, 5.44, 24.21], [1.64, 0.63, 25.09], [3.08, 2.85, 25.54], [1.41, 4.74, 26.23], [0.13, 13.64, 27.32], [4.43, 2.36, 27.8], [0.86, 2.58, 28.41], [4.82, 8.07, 6.97], [5.93, 10.02, 8.18], [4.75, 12.3, 7.91], [3.13, 7.41, 8.84], [1.7, 9.55, 9.6], [3.3, 11.77, 10.22], [4.59, 6.87, 10.98], [6.29, 8.94, 11.68], [4.74, 11.09, 12.49], [6.32, 13.1, 13.09], [1.69, 8.36, 13.79], [3.16, 10.43, 14.49], [1.58, 12.45, 15.1], [6.32, 7.76, 15.89], [4.63, 9.83, 16.59], [0.0, 11.9, 17.29], [1.58, 7.21, 18.09], [3.16, 9.22, 18.69], [1.69, 11.29, 19.39], [3.16, 13.36, 20.09], [4.74, 8.57, 20.69], [6.32, 10.69, 21.49], [4.63, 12.76, 22.19], [3.16, 8.02, 22.89], [1.44, 10.12, 23.9], [2.8, 12.23, 23.94], [5.26, 7.81, 24.64], [1.02, 8.62, 26.61], [4.43, 11.47, 27.6], [3.0, 6.96, 26.01], [4.87, 6.88, 28.12], [0.85, 11.05, 28.21], [1.48, 11.46, 50.48], [6.15, 9.18, 50.33], [4.67, 11.45, 50.65], [4.65, 9.18, 48.26], [3.07, 11.45, 48.26], [1.5, 9.19, 48.23], [1.49, 11.45, 45.95], [6.23, 9.18, 45.95], [4.65, 11.45, 45.95], [4.65, 9.18, 43.66], [3.07, 11.45, 43.66], [1.49, 9.18, 43.66], [1.49, 11.45, 41.38], [6.23, 9.18, 41.38], [4.65, 11.45, 41.38], [4.65, 9.18, 39.09], [3.07, 11.45, 39.09], [1.49, 9.18, 39.09], [1.49, 11.45, 36.81], [6.23, 9.18, 36.81], [4.65, 11.45, 36.81], [4.65, 9.19, 34.52], [3.07, 11.46, 34.51], [1.49, 9.2, 34.54], [1.5, 11.45, 32.2], [6.25, 9.2, 32.25], [4.66, 11.45, 32.21], [4.84, 9.28, 29.81], [3.05, 11.43, 29.88], [1.67, 9.07, 30.05], [1.48, 2.37, 50.48], [6.15, 0.1, 50.33], [4.67, 2.37, 50.65], [4.65, 0.1, 48.26], [3.07, 2.37, 48.26], [1.5, 0.1, 48.23], [1.49, 2.37, 45.95], [6.23, 0.1, 45.95], [4.65, 2.37, 45.95], [4.65, 0.1, 43.66], [3.07, 2.37, 43.66], [1.49, 0.1, 43.66], [1.49, 2.37, 41.38], [6.23, 0.1, 41.38], [4.65, 2.37, 41.38], [4.65, 0.1, 39.09], [3.07, 2.37, 39.09], [1.49, 0.1, 39.09], [1.49, 2.37, 36.81], [6.23, 0.1, 36.81], [4.65, 2.37, 36.81], [4.65, 0.1, 34.51], [3.07, 2.36, 34.52], [1.48, 0.1, 34.51], [1.49, 2.37, 32.23], [6.21, 0.09, 32.2], [4.65, 2.34, 32.23], [4.69, 0.05, 29.85], [3.04, 2.36, 29.97], [1.54, 0.07, 29.95], [1.48, 6.91, 50.48], [6.15, 4.64, 50.33], [4.67, 6.91, 50.65], [4.65, 4.64, 48.26], [3.07, 6.91, 48.26], [1.5, 4.64, 48.23], [1.49, 6.91, 45.95], [6.23, 4.64, 45.95], [4.65, 6.91, 45.95], [4.65, 4.64, 43.66], [3.07, 6.91, 43.66], [1.49, 4.64, 43.66], [1.49, 6.91, 41.38], [6.23, 4.64, 41.38], [4.65, 6.91, 41.38], [4.65, 4.64, 39.09], [3.07, 6.91, 39.09], [1.49, 4.64, 39.09], [1.49, 6.91, 36.81], [6.23, 4.64, 36.81], [4.65, 6.91, 36.81], [4.65, 4.64, 34.52], [3.09, 6.92, 34.55], [1.49, 4.63, 34.55], [1.51, 6.92, 32.32], [6.25, 4.65, 32.29], [4.68, 6.93, 32.26], [4.79, 4.57, 29.94], [3.2, 6.92, 30.07], [1.62, 4.76, 30.08]], "largest_force_eV_per_A": 0.044}, "notes_on_the_results": {"warnings": ["The joined cell has rearranged, moving an atom of Te in AgGaTe₂ by 4.0 Å, and another search could end elsewhere.", "The crystals have begun to react or mix, and the values include that. These atoms have lost at least half of their shortest bonds to their own crystal, and are bonded to the other: 1 Te of AgGaTe₂ (from Ga to Ni) and 1 Ag of AgGaTe₂ (from Te to Ni).", "Alone, the slab of AgGaTe₂ has rearranged, moving an atom of Ag by 1.3 Å. Its bare levels are that slab's, and the work is measured against it."]}, "run_times": ["structure search with the learned potential PET-MAD and D3 (154 atoms): 315 s on 16 vCPUs (AMD EPYC).", "r²SCAN+rVV10 potentials and edges of a bulk crystal in our DFT code, 2 runs (3 to 8 atoms): 8 to 10 s each on 16 vCPUs (AMD EPYC).", "HSE06 band edges of a bulk crystal in our DFT code, 2 runs (3 to 8 atoms): 12 to 13 s each on 16 vCPUs (AMD EPYC).", "r²SCAN+rVV10 relaxation of a slab in our DFT code, 5 runs (64 to 154 atoms): 148 to 1,387 s each on 16 vCPUs (AMD EPYC, Intel Xeon).", "r²SCAN+rVV10 single point of a slab in our DFT code, 5 runs (64 to 154 atoms): 71 to 604 s each on 16 vCPUs (AMD EPYC, Intel Xeon)."]}